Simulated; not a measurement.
{"material": "amorphous Ge₂₂Se₆₂.₄Te₁₅.₆", "family": "chalcogenide glasses", "design": {"Ge": 22, "As": 0, "Sb": 0, "Si": 0, "Ga": 0, "chalcogens": {"Se": 80, "Te": 20}}, "nominal_atomic_percent": {"Ge": 22, "Se": 62.4, "Te": 15.6}, "method": "One small cell of this glass, which a learned potential quenched from the melt. r²SCAN-D3 in the DFT code relaxed the atoms without spin, in a cell whose volume the potential had set, and HSE06 was run on the result. A gap lies between a cell's highest filled and lowest empty levels at Γ. The gap without tail states leaves about four orbitals per hundred atoms out of each band. The formation energy is from the elements' crystals, with no correction. The quench is many orders of magnitude faster than any real melt's, and the glass has no hydrogen or pores, so a deposited film may be denser or lighter. This composition may crystallise or unmix when it is really melted. In tests r²SCAN-D3 lowered the potential's resting cells by 20 to 75 meV/atom, so the potential's structures are approximate.", "check_against_measurements": "None of these values has been checked against measurements.", "atoms_in_the_cell": {"Ge": 18, "Se": 51, "Te": 13}, "shows_crystalline_order": false, "formation_energy_ev_per_atom": -0.115, "r2scan_gap_ev": 1.344, "r2scan_gap_without_tail_states_ev": 1.66, "hse06_gap_ev": 1.903, "hse06_gap_without_tail_states_ev": 2.223, "relaxation": {"converged": true, "steps": 21, "energy_change_ev": -2.225, "largest_force_left_ev_per_angstrom": 0.061}, "structure_from_the_learned_potential": {"cubic_cell_side_angstrom": 13.975, "positions_angstrom": {"Ge": [[3.001, 8.505, 3.085], [0.926, 0.439, 5.735], [12.823, 9.242, 10.32], [7.303, 12.261, 7.446], [5.662, 7.017, 11.07], [9.423, 7.898, 5.324], [6.767, 0.681, 1.082], [9.762, 13.492, 13.533], [9.46, 7.359, 2.267], [12.843, 2.776, 7.046], [4.565, 4.101, 9.344], [7.979, 2.003, 6.257], [9.766, 4.516, 6.599], [13.516, 6.581, 12.705], [0.082, 3.18, 13.714], [4.359, 8.794, 13.769], [4.674, 11.507, 2.07], [11.445, 4.805, 1.004]], "Se": [[2.913, 12.334, 0.714], [2.242, 8.622, 0.842], [3.721, 6.229, 9.945], [0.284, 2.946, 2.116], [12.073, 4.936, 6.445], [2.637, 13.906, 4.192], [12.826, 13.69, 4.836], [6.031, 2.954, 1.229], [1.316, 13.573, 7.927], [10.675, 0.521, 11.556], [0.553, 8.536, 11.828], [9.112, 1.109, 1.172], [0.902, 2.777, 5.852], [3.995, 10.418, 4.084], [12.048, 3.416, 2.854], [1.351, 5.015, 12.885], [9.136, 5.312, 1.11], [6.047, 13.303, 2.899], [8.757, 3.598, 4.653], [6.175, 13.705, 12.952], [11.212, 7.284, 3.889], [4.557, 6.68, 3.241], [12.794, 6.783, 0.986], [7.69, 6.05, 10.278], [7.663, 7.828, 3.744], [10.07, 10.891, 1.962], [3.873, 10.063, 11.803], [8.927, 6.643, 7.268], [12.931, 2.673, 9.417], [5.293, 6.635, 13.382], [9.629, 9.043, 0.589], [10.677, 8.53, 11.008], [8.145, 10.056, 7.845], [2.695, 2.641, 9.164], [13.168, 8.31, 8.126], [0.89, 8.181, 4.166], [11.469, 12.136, 0.548], [3.217, 1.638, 12.951], [5.858, 2.757, 10.847], [5.601, 4.422, 7.221], [11.764, 3.319, 13.121], [11.492, 0.916, 6.408], [9.179, 2.81, 8.155], [6.049, 9.911, 1.005], [13.013, 11.618, 10.49], [9.803, 10.113, 6.138], [5.614, 2.163, 6.561], [7.367, 13.501, 9.463], [0.928, 1.174, 12.742], [7.915, 12.105, 12.946], [4.93, 12.105, 7.176]], "Te": [[2.996, 4.908, 4.181], [3.517, 2.548, 1.365], [6.021, 9.551, 10.562], [7.771, 4.068, 11.844], [8.497, 13.523, 5.536], [11.409, 6.09, 11.221], [10.607, 12.377, 10.123], [0.855, 4.377, 9.412], [12.997, 10.451, 6.767], [1.681, 6.594, 5.961], [1.683, 11.194, 7.116], [1.141, 12.681, 2.533], [4.784, 13.438, 9.361]]}}, "structure_relaxed_by_dft": {"cubic_cell_side_angstrom": 13.975, "positions_angstrom": {"Ge": [[3.617, 8.34, 3.469], [0.85, 0.26, 5.539], [13.145, 9.752, 11.206], [6.814, 12.138, 7.35], [5.616, 7.098, 10.9], [9.309, 8.096, 5.606], [6.792, 0.513, 0.788], [9.923, 13.544, 13.314], [9.682, 7.887, 2.601], [12.756, 2.811, 6.691], [4.58, 3.932, 9.071], [7.913, 1.63, 6.135], [9.628, 4.293, 6.14], [13.31, 7.023, 13.465], [13.906, 3.602, 13.597], [4.195, 8.581, 13.751], [4.898, 11.347, 1.846], [11.368, 4.91, 1.539]], "Se": [[2.911, 12.103, 0.703], [2.499, 8.249, 1.39], [3.927, 6.177, 9.442], [0.23, 3.103, 1.976], [11.899, 4.914, 5.97], [2.581, 13.753, 4.015], [12.746, 13.749, 4.508], [5.763, 2.66, 0.906], [1.131, 13.19, 7.682], [10.897, 0.769, 11.485], [0.135, 9.247, 13.325], [9.077, 1.143, 0.917], [0.902, 2.626, 5.672], [4.536, 10.459, 4.025], [11.979, 2.947, 2.725], [1.134, 5.542, 12.948], [9.147, 5.67, 1.861], [6.298, 13.09, 2.637], [8.662, 3.034, 4.342], [6.416, 13.482, 12.648], [11.308, 7.884, 4.35], [5.04, 6.468, 3.814], [12.93, 6.658, 1.822], [7.744, 6.201, 10.299], [7.854, 8.771, 3.838], [10.464, 11.216, 1.94], [3.168, 9.519, 11.814], [8.345, 6.21, 6.674], [12.931, 2.812, 9.069], [5.184, 6.505, 13.162], [10.098, 9.191, 0.702], [10.854, 9.295, 11.223], [7.227, 9.791, 7.714], [2.603, 2.586, 9.124], [0.273, 8.419, 9.556], [1.557, 8.245, 4.725], [11.727, 12.357, 0.368], [2.932, 2.24, 12.327], [6.076, 2.617, 10.383], [5.389, 4.088, 6.834], [11.565, 4.019, 13.263], [11.491, 0.824, 6.226], [9.173, 2.706, 7.879], [6.084, 9.785, 0.551], [13.684, 12.04, 10.849], [9.554, 9.718, 7.324], [5.542, 1.813, 6.331], [6.849, 13.367, 9.354], [0.667, 1.672, 12.376], [8.222, 11.981, 12.756], [4.526, 12.471, 6.801]], "Te": [[3.031, 4.906, 3.562], [3.324, 2.012, 0.96], [5.371, 9.657, 10.523], [7.479, 4.205, 11.815], [8.573, 13.102, 5.738], [11.213, 6.789, 11.919], [11.477, 12.857, 9.912], [0.825, 4.483, 9.256], [13.188, 9.529, 7.54], [1.792, 5.913, 5.798], [1.443, 10.825, 6.639], [1.334, 11.965, 2.633], [4.233, 13.458, 9.159]]}}, "run_times": ["a learned potential's quench at 0.5 K/ps in LAMMPS, 4 melts to a run, 4 runs (399 to 401 atoms): 4,553 to 5,691 s each on 4 vCPUs (AMD EPYC, Intel Xeon).", "a learned potential's quench of 6 small cells in LAMMPS (82 atoms): 196 s on 4 vCPUs (AMD EPYC).", "r²SCAN-D3 relaxation, 6 runs (78 to 82 atoms): 207 to 621 s each on 16 vCPUs (AMD EPYC, Intel Xeon).", "r²SCAN-D3 single point, 6 runs (78 to 82 atoms): 10 to 16 s each on 16 vCPUs (AMD EPYC, Intel Xeon).", "HSE06 single point, 6 runs (78 to 82 atoms): 33 to 109 s each on 16 vCPUs (AMD EPYC, Intel Xeon)."]}